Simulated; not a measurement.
{"material": "P2₁/m MoTe₂(001) on Cc Ga₂S₃(010)", "family": "metals on semiconductors and insulators", "design": {"substrate": "Ga2S3", "film": "MoTe2 P2_1/m", "fit": 1}, "method": "One abrupt interface between two stoichiometric slabs in vacuum, at 0 K, with the film strained to the substrate. Indices are on the axes of each space group's standard setting. Each crystal was relaxed beforehand in r²SCAN+rVV10 in VASP. The learned potential PET-MAD ranked its faces and endings, and with D3 chose the arrangement, and but for magnetic metals and some other magnets set the film's thinning and inner displacements and each slab's far face, which DFT holds as they are. r²SCAN+rVV10 in our DFT code (PAW, 480 eV, dipole correction) relaxed up to 6 Å on each side of the interface, and the same atoms of each slab alone, for up to three pairs of endings. The values are those of the pair with the highest work of separation less the cost of its two cuts, which is the potential's less what the bare slabs gain in DFT. That pair's bare substrate is then looked up in a table, made once beforehand, of the slabs that this library's calculations relaxed for the same cut of that face. The lowest in the same cell and on the same k-mesh is taken, unless one on another mesh, or in a smaller cell that tiles this one, is clearly lower. Any with more paired anions is passed over. The table's slab is run as it stands, in this cell and on this k-mesh, and here it's 0.24 J/m² lower than the search's own. So the work of separation, the substrate's bare levels and the dipole are that slab's. The bare film is the search's own, and may not be its lowest. The film is then joined to that slab again, as it is wherever under 0.5 J/m² of work is left. On that build the new cell ends 0.36 J/m² below the first, so it's reported, and its positions from the learned potential are that placing's. The single points of both bare slabs are then that build's too, as are the bulk runs that line the slabs up. HSE06's edges are from an earlier build, and keep the places that they have there against the middle of r²SCAN+rVV10's gap. Band edges are those of the unstrained bulk crystals in HSE06, plus any spin–orbit shift, lined up by the atoms' potentials in each slab's middle, and followed to the interface along any field there. The spin–orbit shifts of Ga₂S₃ are from r²SCAN in VASP.", "check_against_measurements": {"summary": "The barriers were compared with published measurements on 249 pairs, whatever face was measured and with a pair's two barriers related by its measured gap, and were 0.45 eV off for electrons and 0.53 for holes (root mean square), with the largest misses on wide gaps. Their differences between two substrates under one metal beat predicting none, though for electrons only narrowly without the gaps of over 5 eV, but those between two metals on one substrate didn't: they were 0.44 eV off against 0.38, though 70% of those measured at 0.2 eV or more had the right sign. The works were compared with those of 62 pairs, mostly from liquid drops on ceramics or glass and then raised by 28% (the median by which the solid metals' calculated surface energies exceed their liquids' measured surface tensions), and were 0.76 J/m² too high on average, most of all on nitrides, SiC and diamond, and their differences were worse than predicting none (1.04 against 0.54 J/m²). The dipole is unchecked. Where two metals' barriers were calculated to differ by 0.65 eV or more, the measured difference was typically a third of that, so a ranking of metals is the calculation's, and may not hold in real contacts. The 25 electron barriers that were calculated at 0.6 eV or less, with 1.5 eV or more for holes, were 0.5 eV too low on average. About a fifth of the library was added after this comparison: most of its magnets, ordered alloys and semimetals, every crystal of over 24 atoms, and those with Pr, Nd or a noble gas. Eleven electron barriers with those metals, seven of them Cr's, were then 0.77 eV off, or 0.43 without Cr on BN, which was 2.2 eV too low. Three more were stopped unfinished.", "properties": {"electron barrier": {"bar": "missed, with an error in a change of substrate of 0.63 eV, against a bar of 0.40 and 1.31 for predicting no change", "least_change_taken_as_resolved": "0.65 eV"}, "hole barrier": {"bar": "missed, with an error in a change of substrate of 0.80 eV, against a bar of 0.40 and 1.71 for predicting no change", "least_change_taken_as_resolved": "0.8 eV"}}, "failed": {"a barrier's change between two metals on one substrate": "an error of 0.44 eV, against a bar of 0.40 and 0.38 for predicting no change", "work of separation": "an error in a change of 1.04 J/m², against a bar of 0.45 and 0.54 for predicting no change"}}, "known_limit": "Against measurements of liquid metals on crystals with a gap, this method's works of separation did worse than predicting no change. They are those of ideal, clean faces, and can be many times the measured ones, above all on diamond, SiC and nitrides. Our DFT code often warns that a k-mesh, which is shifted off Γ, lacks the crystal's symmetry. For 107 bulk crystals with that warning, the HSE06 gaps were within 0.1 eV of VASP's. Its effect on the slabs is untested.", "warnings": ["Nothing tests how far the two crystals would react in time, or whether this interface could be grown. Other faces, endings or oxygen contents can give very different values."], "caution": "Some of these results are doubtful; see the notes after them.", "substrate": {"formula": "Ga2S3", "space_group": "Cc", "lattice_lengths_A": [11.11, 6.403, 7.027], "face": "(010)", "cells_in_the_ending": 1, "outer_planes_before_relaxing": "GaS, GaS₂ at 2.1 Å (the cut goes through a plane of Ga₂S₃, and leaves it partly filled, with GaS)", "on_the_relaxed_bare_face": "each element's outermost atom lies at a depth of 0.0 Å for S and 0.9 Å for Ga", "hse06_gap_eV": 2.98, "r2scan_rvv10_gap_without_spin_orbit_coupling_eV": 2.35, "spin_orbit_coupling_included": true, "bare_ionisation_energy_eV": 7.05, "bare_electron_affinity_eV": 4.07}, "film": {"formula": "MoTe2", "space_group": "P2_1/m", "lattice_lengths_A": [6.331, 3.497, 14.167], "face": "(001)", "cells_in_the_ending": 1, "outer_planes_before_relaxing": "Te, Te at 0.6 Å, Mo₂ at 2.1 Å", "on_the_relaxed_bare_face": "each element's outermost atom lies at a depth of 0.0 Å for Te and 1.9 Å for Mo", "note": "The lattice lengths are the unstrained crystal's, and the bare levels the strained film's.", "bare_work_function_eV": 4.73}, "fit": "6 cells of MoTe₂(001) on 2 of Ga₂S₃(010), with [010] along [001], in 133.7 Å² and 192 atoms; the film is strained by +2.8% and −2.1% in the plane and −0.1% along its normal", "values": {"electron_barrier_eV": 0.82, "hole_barrier_eV": 2.16, "work_of_separation_J_per_m2": 0.26, "shortest_distance_across_A": 3.47, "interface_dipole_eV": -0.17}, "standard_errors": {}, "definitions": {"electron_barrier_eV": "The substrate's conduction edge less the Fermi level.", "hole_barrier_eV": "The Fermi level less the substrate's valence edge.", "work_of_separation_J_per_m2": "The energy to part the interface into two relaxed slabs, with the film still strained.", "shortest_distance_across_A": "The shortest distance between an atom of the substrate and one of the film.", "interface_dipole_eV": "How far joining raises the film's levels against the substrate's, from where a common vacuum level puts them."}, "search": ["the learned potential PET-MAD, with D3's dispersion, relaxed 32 placings of 2 pairs of endings, and has a work of separation of 0.22 J/m² for the first joined cell, against its own bare slabs", "Ga₂S₃ ends, before relaxing and in one cell of its face, in GaS, GaS₂ at 2.1 Å (the cut goes through a plane of Ga₂S₃, and leaves it partly filled, with GaS)", "MoTe₂ ends, before relaxing and in one cell of its face, in Te, Te at 0.6 Å, Mo₂ at 2.1 Å"], "other_endings": ["with MoTe₂ ending in another arrangement of the same planes, the search's own cells rank 0.00 J/m² behind in the same DFT, and that pair was taken no further"], "bonding": "shortest distance across 3.47 Å (Te–S, the film's atom first); contacts within 1.17 times their covalent radii and 0.7 Å of both atoms' shortest: none", "structure": {"cell_A": [[7.027, 0.0, 0.0], [2.582, 19.029, 0.0], [0.0, 0.0, 46.08]], "symbols": "S Ga S S Ga Ga S S S Ga Ga S S S Ga Ga S S S Ga Ga S S S Ga Ga S S S Ga Ga S S S Ga Ga S S S Ga Ga S S S Ga Ga S S S Ga Ga S S S Ga Ga S S Ga S S Ga S S Ga Ga S S S Ga Ga S S S Ga Ga S S S Ga Ga S S S Ga Ga S S S Ga Ga S S S Ga Ga S S S Ga Ga S S S Ga Ga S S S Ga Ga S S S Ga Ga S S Ga S Te Te Mo Mo Te Te Te Te Mo Mo Te Te Te Te Mo Mo Te Te Te Te Mo Mo Te Te Te Te Mo Mo Te Te Te Te Mo Mo Te Te Te Te Mo Mo Te Te Te Te Mo Mo Te Te Te Te Mo Mo Te Te Te Te Mo Mo Te Te Te Te Mo Mo Te Te Te Te Mo Mo Te Te", "substrate_atoms": 120, "positions_from_the_learned_potential_A": [[0.89, 5.44, 6.53], [1.94, 6.64, 7.99], [5.5, 3.37, 8.48], [4.03, 6.88, 8.46], [7.47, 4.49, 8.56], [3.94, 4.86, 9.47], [3.99, 0.27, 9.62], [7.16, 6.65, 9.5], [2.15, 3.52, 9.62], [5.48, 1.75, 10.09], [6.75, 6.31, 11.7], [2.8, 8.15, 11.69], [7.0, 1.92, 11.61], [4.79, 5.05, 11.67], [6.02, 18.97, 11.76], [9.56, 19.03, 12.72], [1.26, 4.98, 12.79], [3.24, 1.9, 12.8], [6.37, 8.22, 12.91], [3.21, 6.23, 12.9], [2.54, 1.51, 14.85], [5.76, 3.45, 14.88], [3.91, 6.71, 14.92], [0.6, 0.25, 14.93], [0.65, 4.76, 15.04], [4.16, 4.76, 15.91], [4.12, 0.25, 16.01], [7.42, 6.71, 16.02], [2.25, 3.45, 16.07], [6.05, 1.51, 16.1], [6.7, 6.26, 18.05], [2.89, 8.21, 18.08], [6.78, 1.95, 18.12], [4.76, 5.01, 18.14], [3.51, 0.0, 18.24], [0.0, 0.0, 19.11], [1.25, 5.01, 19.21], [3.26, 1.95, 19.22], [6.41, 8.21, 19.27], [3.19, 6.26, 19.3], [2.54, 1.48, 21.25], [5.72, 3.55, 21.2], [3.8, 6.77, 21.34], [0.57, 0.29, 21.36], [7.64, 4.86, 21.42], [4.29, 4.94, 22.47], [4.12, 0.3, 22.42], [7.31, 6.73, 22.46], [2.26, 3.49, 22.42], [5.99, 1.64, 22.37], [6.72, 6.0, 24.51], [3.1, 7.98, 24.73], [6.68, 1.86, 24.54], [4.77, 4.92, 24.6], [6.02, 19.02, 24.68], [2.63, 18.69, 24.88], [3.21, 1.87, 25.82], [1.26, 5.02, 25.77], [1.68, 3.1, 24.81], [7.78, 17.72, 25.56], [2.18, 14.96, 6.53], [3.23, 16.16, 7.99], [6.79, 12.88, 8.48], [5.32, 16.39, 8.46], [8.76, 14.0, 8.56], [5.23, 14.37, 9.47], [5.28, 9.78, 9.62], [8.45, 16.17, 9.5], [3.44, 13.04, 9.62], [6.77, 11.27, 10.09], [8.04, 15.83, 11.7], [4.1, 17.67, 11.69], [8.29, 11.44, 11.61], [6.08, 14.57, 11.67], [4.73, 9.46, 11.76], [8.27, 9.51, 12.72], [2.55, 14.5, 12.79], [4.53, 11.41, 12.8], [7.66, 17.74, 12.91], [4.5, 15.75, 12.9], [3.83, 11.02, 14.85], [7.05, 12.96, 14.88], [5.2, 16.23, 14.92], [1.89, 9.76, 14.93], [1.94, 14.27, 15.04], [5.45, 14.27, 15.91], [5.41, 9.76, 16.01], [8.71, 16.23, 16.02], [3.54, 12.96, 16.07], [7.34, 11.02, 16.1], [7.99, 15.78, 18.05], [4.18, 17.72, 18.08], [8.07, 11.47, 18.12], [6.05, 14.52, 18.14], [4.8, 9.51, 18.24], [1.29, 9.51, 19.11], [2.54, 14.52, 19.21], [4.55, 11.47, 19.22], [7.7, 17.72, 19.27], [4.48, 15.78, 19.3], [3.83, 11.0, 21.25], [7.01, 13.07, 21.2], [5.09, 16.28, 21.34], [1.86, 9.81, 21.36], [8.93, 14.37, 21.42], [5.58, 14.45, 22.47], [5.41, 9.82, 22.42], [8.6, 16.25, 22.46], [3.55, 13.01, 22.42], [7.28, 11.15, 22.37], [8.01, 15.51, 24.51], [4.4, 17.49, 24.73], [7.97, 11.37, 24.54], [6.06, 14.44, 24.6], [4.73, 9.51, 24.68], [1.34, 9.17, 24.88], [4.5, 11.39, 25.82], [2.55, 14.53, 25.77], [2.97, 12.61, 24.81], [6.49, 8.2, 25.56], [6.48, 1.05, 39.55], [1.04, 4.25, 38.99], [1.2, 0.38, 37.61], [6.32, 2.69, 37.41], [9.06, 17.85, 36.07], [1.04, 2.02, 35.48], [3.78, 17.41, 32.64], [6.33, 1.5, 32.03], [9.06, 18.03, 30.7], [1.02, 3.06, 30.51], [1.16, 0.57, 29.15], [6.29, 3.7, 28.57], [2.34, 13.74, 39.55], [3.93, 16.93, 38.99], [4.09, 13.07, 37.61], [2.18, 15.37, 37.41], [2.35, 11.51, 36.07], [3.93, 14.7, 35.48], [4.09, 11.06, 32.64], [2.19, 14.18, 32.03], [2.34, 11.69, 30.7], [3.91, 15.75, 30.51], [4.05, 13.26, 29.15], [9.19, 16.39, 28.57], [2.96, 1.05, 39.55], [4.55, 4.25, 38.99], [4.71, 0.38, 37.61], [2.8, 2.69, 37.41], [5.55, 17.85, 36.07], [4.55, 2.02, 35.48], [7.29, 17.41, 32.64], [2.81, 1.5, 32.03], [5.54, 18.03, 30.7], [4.54, 3.06, 30.51], [4.67, 0.57, 29.15], [2.78, 3.7, 28.57], [5.85, 13.74, 39.55], [7.45, 16.93, 38.99], [7.6, 13.07, 37.61], [5.7, 15.37, 37.41], [5.86, 11.51, 36.07], [7.45, 14.7, 35.48], [7.6, 11.06, 32.64], [5.71, 14.18, 32.03], [5.85, 11.69, 30.7], [7.43, 15.75, 30.51], [7.56, 13.26, 29.15], [5.67, 16.39, 28.57], [6.16, 7.4, 39.55], [7.76, 10.59, 38.99], [7.91, 6.73, 37.61], [6.01, 9.03, 37.41], [6.17, 5.17, 36.07], [7.76, 8.36, 35.48], [0.89, 4.72, 32.64], [6.02, 7.84, 32.03], [6.16, 5.35, 30.7], [7.74, 9.41, 30.51], [7.87, 6.92, 29.15], [5.98, 10.04, 28.57], [2.65, 7.4, 39.55], [4.24, 10.59, 38.99], [4.4, 6.73, 37.61], [2.49, 9.03, 37.41], [2.66, 5.17, 36.07], [4.24, 8.36, 35.48], [4.4, 4.72, 32.64], [2.5, 7.84, 32.03], [2.65, 5.35, 30.7], [4.22, 9.41, 30.51], [4.36, 6.92, 29.15], [2.47, 10.04, 28.57]], "relaxed_positions_A": [[0.89, 5.44, 6.53], [1.94, 6.64, 7.99], [5.5, 3.37, 8.48], [4.03, 6.88, 8.46], [7.47, 4.49, 8.56], [3.94, 4.86, 9.47], [3.99, 0.27, 9.62], [7.16, 6.65, 9.5], [2.15, 3.52, 9.62], [5.48, 1.75, 10.09], [6.75, 6.31, 11.7], [2.8, 8.15, 11.69], [7.0, 1.92, 11.61], [4.79, 5.05, 11.67], [6.02, 18.97, 11.76], [9.56, 19.03, 12.72], [1.26, 4.98, 12.79], [3.24, 1.9, 12.8], [6.37, 8.22, 12.91], [3.21, 6.23, 12.9], [2.54, 1.51, 14.85], [5.76, 3.45, 14.88], [3.91, 6.71, 14.92], [0.6, 0.25, 14.93], [0.65, 4.76, 15.04], [4.16, 4.76, 15.91], [4.12, 0.25, 16.01], [7.42, 6.71, 16.02], [2.25, 3.45, 16.07], [6.05, 1.51, 16.1], [6.7, 6.26, 18.05], [2.89, 8.21, 18.08], [6.78, 1.95, 18.12], [4.76, 5.01, 18.14], [3.51, 0.0, 18.24], [0.0, 0.0, 19.11], [1.25, 5.01, 19.21], [3.26, 1.95, 19.22], [6.41, 8.21, 19.27], [3.19, 6.26, 19.3], [2.55, 1.47, 21.24], [5.73, 3.53, 21.23], [3.82, 6.76, 21.34], [0.58, 0.28, 21.37], [7.64, 4.85, 21.42], [4.3, 4.93, 22.48], [4.14, 0.28, 22.4], [7.33, 6.74, 22.42], [2.27, 3.49, 22.4], [6.01, 1.61, 22.4], [6.74, 6.03, 24.47], [3.13, 7.98, 24.81], [6.68, 1.88, 24.58], [4.79, 4.94, 24.61], [6.02, 18.99, 24.65], [2.65, 18.74, 25.04], [3.26, 1.88, 25.74], [1.33, 5.06, 25.69], [1.7, 3.11, 24.77], [7.76, 17.72, 25.55], [2.18, 14.96, 6.53], [3.23, 16.16, 7.99], [6.79, 12.88, 8.48], [5.32, 16.39, 8.46], [8.76, 14.0, 8.56], [5.23, 14.37, 9.47], [5.28, 9.78, 9.62], [8.45, 16.17, 9.5], [3.44, 13.04, 9.62], [6.77, 11.27, 10.09], [8.04, 15.83, 11.7], [4.1, 17.67, 11.69], [8.29, 11.44, 11.61], [6.08, 14.57, 11.67], [4.73, 9.46, 11.76], [8.27, 9.51, 12.72], [2.55, 14.5, 12.79], [4.53, 11.41, 12.8], [7.66, 17.74, 12.91], [4.5, 15.75, 12.9], [3.83, 11.02, 14.85], [7.05, 12.96, 14.88], [5.2, 16.23, 14.92], [1.89, 9.76, 14.93], [1.94, 14.27, 15.04], [5.45, 14.27, 15.91], [5.41, 9.76, 16.01], [8.71, 16.23, 16.02], [3.54, 12.96, 16.07], [7.34, 11.02, 16.1], [7.99, 15.78, 18.05], [4.18, 17.72, 18.08], [8.07, 11.47, 18.12], [6.05, 14.52, 18.14], [4.8, 9.51, 18.24], [1.29, 9.51, 19.11], [2.54, 14.52, 19.21], [4.55, 11.47, 19.22], [7.7, 17.72, 19.27], [4.48, 15.78, 19.3], [3.86, 10.98, 21.25], [7.03, 13.03, 21.25], [5.12, 16.27, 21.34], [1.88, 9.79, 21.37], [8.93, 14.35, 21.42], [5.59, 14.44, 22.49], [5.44, 9.79, 22.41], [8.64, 16.24, 22.44], [3.56, 13.0, 22.41], [7.31, 11.11, 22.42], [8.04, 15.53, 24.49], [4.37, 17.49, 24.78], [7.99, 11.37, 24.6], [6.08, 14.47, 24.63], [4.77, 9.5, 24.68], [1.4, 9.2, 25.1], [4.6, 11.45, 25.72], [2.6, 14.54, 25.73], [2.98, 12.61, 24.77], [6.5, 8.18, 25.58], [6.47, 0.76, 39.57], [1.03, 3.95, 39.0], [1.19, 0.09, 37.62], [6.31, 2.39, 37.43], [9.05, 17.55, 36.08], [1.03, 1.72, 35.49], [3.76, 17.43, 32.67], [6.31, 1.53, 32.06], [9.03, 18.06, 30.75], [0.97, 3.1, 30.53], [1.1, 0.6, 29.14], [6.24, 3.73, 28.59], [2.33, 13.44, 39.57], [3.92, 16.63, 39.0], [4.08, 12.77, 37.62], [2.17, 15.07, 37.43], [2.34, 11.21, 36.08], [3.92, 14.4, 35.49], [4.06, 11.08, 32.66], [2.16, 14.22, 32.04], [2.31, 11.73, 30.71], [3.89, 15.78, 30.54], [4.02, 13.3, 29.17], [9.16, 16.43, 28.62], [2.95, 0.76, 39.57], [4.54, 3.95, 39.0], [4.7, 0.09, 37.62], [2.8, 2.39, 37.43], [5.54, 17.55, 36.08], [4.55, 1.72, 35.49], [7.26, 17.43, 32.67], [2.78, 1.53, 32.05], [5.51, 18.07, 30.72], [4.51, 3.09, 30.55], [4.64, 0.61, 29.17], [2.76, 3.76, 28.63], [5.85, 13.44, 39.57], [7.44, 16.63, 39.0], [7.59, 12.77, 37.62], [5.69, 15.07, 37.43], [5.85, 11.21, 36.08], [7.44, 14.4, 35.49], [7.59, 11.09, 32.67], [5.68, 14.22, 32.06], [5.83, 11.73, 30.74], [7.38, 15.79, 30.52], [7.52, 13.29, 29.15], [5.63, 16.41, 28.58], [6.16, 7.1, 39.57], [7.75, 10.29, 39.0], [7.9, 6.43, 37.62], [6.0, 8.73, 37.43], [6.16, 4.87, 36.08], [7.75, 8.06, 35.49], [0.86, 4.74, 32.68], [5.98, 7.88, 32.05], [6.13, 5.38, 30.73], [7.7, 9.43, 30.55], [7.84, 6.95, 29.18], [5.96, 10.09, 28.61], [2.64, 7.1, 39.57], [4.23, 10.29, 39.0], [4.39, 6.43, 37.62], [2.48, 8.73, 37.43], [2.65, 4.87, 36.08], [4.24, 8.06, 35.49], [4.38, 4.74, 32.69], [2.48, 7.88, 32.06], [2.63, 5.38, 30.75], [4.17, 9.44, 30.51], [4.32, 6.94, 29.16], [2.4, 10.06, 28.57]], "largest_force_eV_per_A": 0.054}, "notes_on_the_results": {"warnings": ["Ga₂S₃'s bare levels, and so the dipole, are those of its partly filled plane, and may be far from a real surface's. So may the line-up, where the crystals hardly bond.", "MoTe₂ has few states at its Fermi level, which its faces, strain or doping can therefore move, and it's calculated without spin–orbit coupling.", "The joined cell has rearranged, moving an atom of S in Ga₂S₃ by 3.8 Å, and another search could end elsewhere.", "Alone, the slab of Ga₂S₃ has rearranged, moving an atom of S by 3.7 Å, much as in the joined cell. Its bare levels are that slab's, and the work is measured against it.", "The comparison with measurements had each search's own bare slabs and joined cell, so it doesn't test a work that is found this way."]}, "run_times": ["structure search with the learned potential PET-MAD and D3 (192 atoms): 441 s on 16 vCPUs (AMD EPYC).", "r²SCAN+rVV10 potentials and edges of a bulk crystal in our DFT code (10 atoms): 16 s on 16 vCPUs (Intel Xeon).", "HSE06 band edges of a bulk crystal in our DFT code (10 atoms): 13 s on 16 vCPUs (AMD EPYC).", "r²SCAN+rVV10 relaxation of a slab in our DFT code, 5 runs (72 to 192 atoms): 52 to 2,073 s each on 16 vCPUs (Intel Xeon).", "r²SCAN+rVV10 single point of a slab in our DFT code, 2 runs (192 atoms): 224 to 350 s each on 60 vCPUs (AMD EPYC, Intel Xeon).", "r²SCAN+rVV10 single point of a slab in our DFT code, 3 runs (72 to 120 atoms): 89 to 248 s each on 16 vCPUs (Intel Xeon).", "r²SCAN+rVV10 single point of the table's slab in our DFT code (120 atoms): 311 s on 16 vCPUs (Intel Xeon).", "r²SCAN+rVV10 single point of a slab in our DFT code, 2 runs (192 atoms): 581 to 604 s each on 32 vCPUs (Intel Xeon).", "r²SCAN+rVV10 single point of a slab in our DFT code (120 atoms): 60 s on 16 vCPUs (AMD EPYC).", "r²SCAN+rVV10 single point of a slab in our DFT code (72 atoms): 221 s on 8 vCPUs (Intel Xeon).", "potentials and band edges of a bulk crystal in our DFT code, in r²SCAN+rVV10 (10 atoms): 22 s on 16 vCPUs (Intel Xeon).", "search of a film's placings with the learned potential PET-MAD and D3 (192 atoms): 115 s on 16 vCPUs (AMD EPYC).", "r²SCAN+rVV10 relaxation of a slab in our DFT code (192 atoms): 352 s on 32 vCPUs (AMD EPYC).", "HSE06 band edges of Ga₂S₃, at listed points and over the zone, in our DFT code (10 atoms): 22 s on 16 vCPUs (AMD EPYC)."]}